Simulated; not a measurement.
{"film": "amorphous InGaZnO₄ of low density (5.24 g/cm³)", "defect": "an added O₂ molecule", "series": "O₂ molecules in amorphous InGaZnO₄ of low density (5.24 g/cm³), from site to site", "method": "Plane-wave PAW DFT in our DFT code, at the one k-point (¼, ¼, ¼) and at the film's own fixed lattice. r²SCAN found the structures, with the middle of a smooth cutoff at 330 eV in the searches and then at 540 eV. HSE06, DD-PBE0 and HISS are single points at those structures, at 510 eV. DD-PBE0 has 1/ε∞ = 0.307 of exact exchange, by the film's calculated ε∞, and HISS is a double range-separated hybrid. An even number of electrons was relaxed without spin, and then tested for a lower magnetic state in r²SCAN, but not in the hybrids. \"HSE06, relaxed\" is no single point, but has each structure converged again in HSE06. At each charge DFT relaxed starting structures about the site. Where a first round of those gave a form of the wanted sort, with an even number of electrons, a learned potential proposed more. The lowest form of that sort was taken, which needn't be the lowest in the cell. Where hops were searched, it then settled, step by step, into any lower minimum that it reaches with its charge kept, either over less than 0.2 eV or, if that minimum is no hop away, by a way no higher than its lowest hop. The film wasn't annealed about it. The two added O stay bonded: as a molecule at 0, a superoxide at −1 and a peroxide at −2. Unlike other even forms, the molecule was relaxed with spin, as a triplet, and has to keep at least 1.4 of its spin of 2 on its own atoms. Two separate added O may lie lower, and so may the charge −4, as two oxide ions. The first starts lay within about 3.5 Å of the chosen O, and were followed wherever they relaxed to. No dispersion correction was added, which would lower a molecule's energy in the film. Its turning and rattling are treated as harmonic vibrations, which is crude in a wide void. A hop moves the defect by over 1.5 Å, or changes which anions are bonded to each other. It keeps its charge all the way, and in r²SCAN has a barrier back of at least 0.15 eV. Ways on which the charge leaves for a band weren't aimed at, and don't count. A hop may only cross the void that it's in, and leaving that can take several times as much, so the lowest doesn't show how mobile it is. It starts beside its cell's widest void, so the barriers to leaving that are probably higher than those between narrower places. Only the triplet's moves to other voids were aimed at, and at most sites only to those in which the molecule has at least 1.6 of its spin. That shuts out narrow voids, and any where it shares its spin with the film's O. A way counts if it keeps 1.4 at every minimum, though it may have less at a saddle. Splitting, or bonding to the film's O as a singlet, may be easier. A hop's barrier is r²SCAN's highest saddle over the start, with no zero-point energy or correction for images. Where it has several, those within 0.1 eV of that one were tested too, and some lower ones, as where its prefactor is large. Its rate adds the waiting time over any of them that lengthens the wait by a quarter or more in some method. An untested one may still be the slowest. A rate is along that one way, and counts no time in any minimum but the start. A hop's end may fall further. A single hop may be undone, so these aren't the activation energies of diffusion. Climbing-image nudged elastic bands (NEBs) ran towards the likeliest neighbouring minima. A saddle was sought at each hump, and any that converged was relaxed down both sides, until saddles, or NEBs with no hump, joined the two ends, or a few rounds had run. The lowest hops found are given, with each sort of end in turn. Rates are from harmonic transition-state theory with quantum modes and no thermal expansion, times Skodje and Truhlar's tunnelling factor for a parabolic barrier. A prefactor is one saddle's rate divided by exp(−barrier/kT), so it includes the zero-point energy, which the barrier leaves out. Every method's rate has r²SCAN's prefactor, in which any other mode within 15 cm⁻¹ of zero counts as 15. The modes are the whole cell's, at the lower cutoff. Structures and charges are r²SCAN's. A way that was still unjoined after a few rounds of NEBs was dropped, unless those put it under every joined hop, in which case more were run. In, Ga and Zn count as bonded to O, F or N within 2.65, 2.35 and 2.5 Å, and to Cl within 0.35 more. Two anions are bonded within 2.1 Å, or 2.3 with Cl. A metal's count of O leaves out an added O₂. Its bond to O is broken or made if it passes that length by 0.15 Å on both sides.", "film's_making": "The film is modelled by 8 cubic, periodic and stoichiometric cells of 168 atoms, with no surface and no hydrogen of their own. A learned potential cooled each from a melt, at 10 K/ps from 1,900 to 700 K, in a swollen box that it then released, which left it less dense, with wider voids. r²SCAN relaxed the cells to zero pressure, though a cube keeps a shear stress of about 1 GPa, and aged them: it put a vacancy (neutral, and +2) or a proton at each O, or a hydride beside each metal atom, relaxed, undid that and relaxed again, and kept any form that was over 0.04 eV lower with no O–O or metal–metal bond. A wider search can still find lower ones. A sputtered or ALD film isn't made so, and its structure may differ.", "known_errors": "At 14 sites of seven such defects in two compositions, r²SCAN's search was repeated with about twice the starts and paths. Two, of F and Cl in an O's place, found lower starts and hadn't ended. Of the others' 14 lowest barriers, eight stayed within 0.05 eV, and six fell, by 3 to 23%, so a lower hop is often missed. Converged again in cells four times as large, in r²SCAN at the lower cutoff, 13 barriers moved by 0.06 eV (root mean square; 4% of their mean), and one of them by about 20%. Another, which moves 26 atoms, didn't converge there. At the same structures, 94 r²SCAN barriers, none of them O₂'s, differed in VASP by 0.05 eV (root mean square; 4% of their mean), and the oxide ion's by 9%. Against the RPA at the same structures, 131 barriers of F, Cl, N₂ and the oxide ion differed by 8% in r²SCAN, 4% in HSE06, 5% in DD-PBE0 and 14% in HISS (root mean squares, over their mean of 1.3 eV). These defects' prefactors weren't tested, and nor was the harmonic approximation.", "lab_check": "We know of no measured barrier or rate that is surely this defect's, so these values are unchecked.", "cell": {"atoms": "In24 Ga24 Zn24 O96", "side_Å": 13.49, "film's_density_g/cm³": 5.24}, "site": "cell 6, site 101, an O that was chosen beside its cell's widest void", "charges": [{"charge": "0", "start": {"it_is": "a triplet O₂ molecule", "bonds": ["O–O at 1.205 Å"], "its_anions": [{"atom": "O", "its_metals_(and_how_many_O_each_has)": "none", "Bader_charge_e": 0.0, "spin": 0.99}, {"atom": "O", "its_metals_(and_how_many_O_each_has)": "none", "Bader_charge_e": -0.03, "spin": 0.96}]}, "other_charges'_lowest_forms,_with_electrons_at_the_conduction_edge": {"−1": {"away_Å": 3.4, "over_this_start,_with_that_move_but_no_barrier_eV": {"r²SCAN": 0.34, "HSE06": 0.27, "DD-PBE0": -0.28, "HISS": -0.23}}, "−2": {"away_Å": 4.8, "over_this_start,_with_that_move_but_no_barrier_eV": {"r²SCAN": -0.27, "HSE06": -0.41, "DD-PBE0": -1.5, "HISS": -1.33}}}, "search": "36 relaxations at neighbouring places, 14 NEBs and 9 saddles, some of which may be the same", "hops": [{"hop": "O₂ moves to another place", "its_move_Å": 6.27, "saddles_on_the_way": 1, "film's_change": {"furthest_move": "O by 6.33 Å", "move_over_0.5_Å": "2 O"}, "saddle": {"its_unstable_mode_moves_most": "O", "bonds": ["O–O at 1.209 Å"], "its_anions": [{"atom": "O", "its_metals_(and_how_many_O_each_has)": "none", "Bader_charge_e": -0.05, "spin": 0.93}, {"atom": "O", "its_metals_(and_how_many_O_each_has)": "none", "Bader_charge_e": 0.01, "spin": 1.0}], "atoms_within_3.5_Å_of_the_moving_O_xyz": "O 0.00 0.00 0.00; O 0.71 0.11 -0.97; O 1.96 -2.05 0.17; Zn -0.27 2.81 -0.59; Zn -2.49 -0.02 -1.76; Zn 0.56 -2.71 1.36; O -1.88 1.83 -1.67; O 1.61 2.70 -0.01; O -1.28 -1.09 -2.79; O -3.10 -1.09 -0.31; Ga 2.32 2.02 1.53", "imaginary_wavenumber_cm⁻¹": 45}, "end": {"it_is": "a triplet O₂ molecule", "bonds": ["O–O at 1.205 Å"], "its_anions": [{"atom": "O", "its_metals_(and_how_many_O_each_has)": "none", "Bader_charge_e": 0.01, "spin": 1.0}, {"atom": "O", "its_metals_(and_how_many_O_each_has)": "none", "Bader_charge_e": -0.04, "spin": 0.95}]}, "end_over_the_start_eV": {"r²SCAN": 0.0, "HSE06": 0.04, "DD-PBE0": 0.04, "HISS": 0.03}, "barrier_eV": {"r²SCAN": 0.17, "HSE06": 0.25, "DD-PBE0": 0.23, "HISS": 0.2}, "barrier's_range_across_methods": {"eV": 0.08, "percent_of_their_mean": 38}, "zero-point_change_eV": 0.02, "rates": {"100 °C": {"prefactor_THz": 0.085, "log10_of_the_rate_per_second": {"r²SCAN": 8.7, "HSE06": 7.6, "DD-PBE0": 7.9, "HISS": 8.3}, "range_in_decades": 1.1}, "250 °C": {"prefactor_THz": 0.09, "log10_of_the_rate_per_second": {"r²SCAN": 9.3, "HSE06": 8.6, "DD-PBE0": 8.8, "HISS": 9.1}, "range_in_decades": 0.8}, "400 °C": {"prefactor_THz": 0.092, "log10_of_the_rate_per_second": {"r²SCAN": 9.7, "HSE06": 9.1, "DD-PBE0": 9.3, "HISS": 9.5}, "range_in_decades": 0.6}}}], "barriers_of_the_other_hops_that_were_found,_in_r²SCAN_at_the_lower_cutoff_eV": [2.6], "notes": ["It also shifts to and from a neighbouring place, over less than 0.2 eV and with too low a barrier back to count as a hop.", "In r²SCAN, HSE06, DD-PBE0 and HISS, another charge's lowest form lies under the top of every hop that was found, so it may sooner change its charge in a film that has free electrons. Doing so in place may take more.", "At the start, relaxing in HSE06 led to another structure, with a move of 0.8 Å, so that has no value."]}], "note_on_the_runs": "A run of rough relaxations has up to four, with the time of all and the steps of the longest.", "run_times": ["rough r²SCAN relaxations of a search, in our DFT code, 9 runs (170 atoms): 997 to 3,185 s each on 8 vCPUs (AMD EPYC, Intel Xeon).", "rough r²SCAN bands, with their saddles and descents, in our DFT code, 14 runs (170 atoms): 299 to 9,779 s each on 8 vCPUs (AMD EPYC, Intel Xeon).", "r²SCAN saddle search and single point, in our DFT code (170 atoms): 1,028 s on 16 vCPUs (AMD EPYC).", "single points in HSE06, DD-PBE0, HISS, with the search for lower states, in our DFT code, 2 runs (170 atoms): 147 to 162 s each on one H100.", "HSE06 saddle search and single point, in our DFT code (170 atoms): 148 s on one H100.", "r²SCAN relaxation and single point, in our DFT code (170 atoms): 309 s on 16 vCPUs (AMD EPYC).", "HSE06 relaxation and single point, in our DFT code (170 atoms): 59 s on one H100.", "the whole cell's rough r²SCAN force constants, by finite differences, in our DFT code, 2 runs (170 atoms): 351 to 460 s each on one H100."]}